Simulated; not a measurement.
{"reaction": "Ru(Me-amd)2(CO)2 + AlCl3 → Ru(Me-amd)Cl(CO)2 + Al(Me-amd)Cl2", "what": "Exchange of ligands in the gas: Me-amd on Ru changes places with Cl on the Al of AlCl3.", "abbreviations": {"Me-amd": "N,N'-dimethylacetamidinate, C4H9N2"}, "about": "One reaction of two uncharged molecules in the gas. The first is a precursor for atomic layer or chemical vapour deposition, a fragment of one or the product of its earlier exchanges, and the other a co-reactant, etchant, by-product or radical that it may meet. Such reactions run where doses overlap, and are only analogues of those on a surface. The reaction was listed by rule, so the same pair may react faster in another way, and its molecules may never have been made. Each is taken as a monomer, though some, such as BH3 and many of Al's, dimerise. Formulas show which atoms are joined, and no multiple bonds.", "method": {"program": "PySCF 2.15.1, in Gaussian basis sets with density fitting. Elements beyond Kr have scalar-relativistic core potentials, and lighter ones no relativity.", "search": "The learned potential OrbMol-v2 searched each molecule's shapes, conformers and spins. It sought the path from random guesses with the bonds half made, and by drawing the free molecules together, and followed each saddle down on both sides. Isomers of one complex are taken to interconvert freely.", "structures": "The lowest few forms of each molecule and the lowest path's saddles were relaxed in ωB97X-D3(BJ), in def2-TZVP with def2-SVP on C and H. So were that path's intermediates, and the reactants' complex and the deepest one where the potential binds them by over 34 kJ/mol, in one whole spin. That functional also gave the harmonic vibrations (by finite differences), the dipoles, the Mayer bond orders and the Hirshfeld charges, whose free atoms are spherical, spin-restricted Hartree–Fock ones. A structure that is marked as repeated is ωB97X-V's instead, as are its vibrations.", "energies": "Single points on those structures in def2-TZVPD, with no counterpoise correction. ωB97M-V is the main method, and each molecule has the spin that is lowest in it. Open shells are unrestricted, and so is a singlet saddle, pair's complex or molecule with a partly filled d shell, where ωB97X-D3(BJ) finds that lower. Those states were tested for stability only in that functional, from which the others start. The d⁰ molecules of Cr, Ru and Os were tested too, unless a doubt says otherwise, but are taken as open shells only where all four functionals prefer that by 8 kJ/mol or more, since exact exchange favours it. Other singlet molecules are restricted and untested. r²SCAN has no exact exchange, and usually puts barriers too low. Spin–orbit coupling is left out, but for the levels of free O, OH and halogen atoms, which are from separate first-order PBE0 runs in our DFT code.", "thermal_terms": "Ideal gases at 1 bar, of rigid rotors with unscaled harmonic vibrations, each in one conformer. The entropy of modes under about 100 cm⁻¹ is damped by Grimme's formula. All the methods share these terms.", "rates": "Transition-state theory from the free reactants over each saddle, with Eckart's tunnelling. That is in series with their meeting, as hard spheres 5 Å across, and with the products' parting, by detailed balance with such a meeting (or for a single product, with its falling apart at kT/h). They're forward rates, in the limit of high pressure, with any complex in a steady state. An error of 10 kJ/mol changes one eightfold at 300 °C. The shared entropies' error can be tenfold too, and isn't in the spread."}, "known_errors": ["Against measurements on small molecules, ωB97M-V missed three of our five marks. Its reaction enthalpies are off by 7 kJ/mol on average (8%) in 27 cases with no transition metal, which passed, and by 20 (24%) in 14 with one, which missed. Its 16 rates of abstraction are off threefold on average, which passed. Its 12 other rates are off twentyfold, and their changes between like cases by 106%, which missed. The worst are its only two of transition metals: Ti(NMe2)4 with NH3 is ten million times too slow, for no known reason, and Fe(CO)4 with H2, which changes spin, 20,000 times too fast. Its 20 activation energies are off by 7 kJ/mol (42%), which missed. In that order CCSD(T), which lacks that Ti case, is off by 6%, 16%, elevenfold, eightfold and 21%. Four more cases have no calculated rate. Nearly all the rates are of silanes and germanes, and none is of Mo, W, Ru, Rh or Ir, nor of an exchange between centres, a silylation, an addition to an oxo or a transfer of O.", "In 47 random cases with a rate, most of them small, a separate search from other random starts gave one over ten times higher in 1 (2%), by 300,000 times, and over ten times lower in 2.", "DFT refines only the potential's lowest saddle for a stage, unless that fails. "], "molecules": {"Ru(Me-amd)2(CO)2": {"spin": "singlet", "reacting_bonds": ["Ru–N 2.09 Å, order 0.52; summed over that group's 2 donor atoms, 1.02"], "charges_e": ["Ru +0.42"], "dipole_D": 4.55, "symmetry_number": 2}, "AlCl3": {"spin": "singlet", "reacting_bonds": ["Al–Cl 2.07 Å, order 1.27"], "charges_e": ["Al +0.54"], "dipole_D": 0.0, "symmetry_number": 6}, "Ru(Me-amd)Cl(CO)2": {"repeated": "So it was repeated in ωB97X-V, which gave any structure and vibrations here. ", "spin": "singlet", "reacting_bonds": ["Ru–Cl 2.33 Å, order 0.89"], "charges_e": ["Ru +0.43"], "dipole_D": 6.69, "symmetry_number": 1}, "Al(Me-amd)Cl2": {"spin": "singlet", "reacting_bonds": ["Al–N 1.90 Å, order 0.73; summed over that group's 2 donor atoms, 1.46"], "charges_e": ["Al +0.46"], "dipole_D": 6.82, "symmetry_number": 2}}, "reaction_enthalpy_at_298_K_kJ_mol": {"ωB97M-V": -39.6, "PW6B95-D3(BJ)": -45.8, "PBE0-D3(BJ)": -45.2, "r²SCAN-D4": -43.7, "range": "6.2 kJ/mol, 14% of their mean size", "signs": "agree"}, "of_which_zero_point_kJ_mol": 0.5, "reaction_entropy_at_298_K_J_mol_K": 21.1, "ωB97M-V_reaction_free_energy_at_1_bar_kJ_mol": {"100 °C": -47.7, "200 °C": -50.2, "300 °C": -52.8, "400 °C": -55.4}, "paths": [{"whole_spin": "singlet", "tries": 316, "path": "The lowest that one search found. A lower one may exist.", "another_search": "Those tries were in two searches, and the other's path is 0.1 powers of ten slower at 300 °C in ωB97M-V.", "stages": [{"saddle_between": "the reactants' complex and an intermediate with both the old and the new bonds, by descents in DFT", "imaginary_mode_cm-1": "92i", "enthalpy_over_the_free_reactants_at_298_K_kJ_mol": {"ωB97M-V": -149.0, "PW6B95-D3(BJ)": -144.3, "PBE0-D3(BJ)": -140.8, "r²SCAN-D4": -139.9, "range": "9.1 kJ/mol, 6% of their mean size", "signs": "agree"}, "of_which_zero_point_kJ_mol": 9.5, "entropy_at_298_K_J_mol_K": -216.4, "parting": ["Ru–N 2.09 Å, order 0.45; summed over that group's 2 donor atoms, 0.59", "Al–Cl 2.15 Å, order 0.97"], "forming": ["Ru–Cl 3.13 Å, order 0.16", "Al–N 1.89 Å, order 0.73"], "charge_on_the_first_reactants_atoms_e": 0.36, "structure_Å": "Ru 0.00 0.00 0.00; C -2.65 1.58 2.44; H -2.81 2.43 1.76; H -3.40 0.82 2.20; H -2.83 1.95 3.47; N -1.29 1.08 2.23; C -0.99 -0.19 2.66; C -1.54 -0.72 3.96; H -0.80 -0.52 4.76; H -1.73 -1.80 3.92; H -2.46 -0.20 4.23; N -0.16 -0.84 1.91; C 0.50 -2.06 2.32; H 0.15 -2.91 1.71; H 1.59 -1.94 2.15; H 0.35 -2.29 3.38; C 0.06 1.81 -2.75; H 1.14 1.66 -2.79; H -0.34 1.66 -3.77; H -0.13 2.86 -2.45; N -0.51 0.86 -1.82; C -1.81 0.65 -1.66; C -2.87 1.23 -2.54; H -2.62 1.07 -3.60; H -3.86 0.79 -2.34; H -2.94 2.32 -2.38; N -2.01 -0.11 -0.59; C -3.27 -0.65 -0.17; H -4.04 0.13 -0.02; H -3.67 -1.40 -0.87; H -3.13 -1.16 0.80; C 1.86 0.40 0.14; O 2.98 0.61 0.11; C 0.41 -1.56 -0.81; O 0.64 -2.55 -1.33; Al 0.04 2.41 2.40; Cl 1.79 1.50 3.23; Cl 0.35 3.09 0.38; Cl -0.70 3.98 3.62"}, {"no_barrier": "On the potential the free products can fall together into an intermediate with both the old and the new bonds with no barrier. ωB97X-D3(BJ) single points at 24 places on that approach, from +7 to -155 kJ/mol over those molecules in their lowest spins, show none over 4 kJ/mol, though one between two of them wouldn't show, and that functional and basis tend to bind more than ωB97M-V does."}], "lowest_complexes_found": [{"what": "the products' complex", "enthalpy_over_the_free_reactants_at_298_K_kJ_mol": {"ωB97M-V": -220.2, "PW6B95-D3(BJ)": -206.1, "PBE0-D3(BJ)": -198.6, "r²SCAN-D4": -188.0, "range": "32.2 kJ/mol, 16% of their mean size", "signs": "agree"}, "entropy_at_298_K_J_mol_K": -226.5, "parting": ["Ru–N 2.16 Å, order 0.35", "Al–Cl 3.96 Å, order 0.00"], "forming": ["Ru–Cl 2.38 Å, order 0.91", "Al–N 1.94 Å, order 0.70; summed over that group's 2 donor atoms, 1.17"], "other_bonds_between_the_two": ["N–Al 1.98 Å, order 0.62"], "charge_on_the_first_reactants_atoms_e": 0.53}, {"what": "an intermediate with both the old and the new bonds", "enthalpy_over_the_free_reactants_at_298_K_kJ_mol": {"ωB97M-V": -194.9, "PW6B95-D3(BJ)": -185.7, "PBE0-D3(BJ)": -184.1, "r²SCAN-D4": -178.8, "range": "16.1 kJ/mol, 9% of their mean size", "signs": "agree"}, "entropy_at_298_K_J_mol_K": -211.0, "parting": ["Ru–N 2.13 Å, order 0.42", "Al–Cl 2.19 Å, order 0.80"], "forming": ["Ru–Cl 2.51 Å, order 0.48", "Al–N 1.87 Å, order 0.84"], "charge_on_the_first_reactants_atoms_e": 0.25}, {"what": "the reactants' complex", "enthalpy_over_the_free_reactants_at_298_K_kJ_mol": {"ωB97M-V": -181.3, "PW6B95-D3(BJ)": -173.3, "PBE0-D3(BJ)": -170.9, "r²SCAN-D4": -164.1, "range": "17.2 kJ/mol, 10% of their mean size", "signs": "agree"}, "entropy_at_298_K_J_mol_K": -214.2, "parting": ["Ru–N 2.09 Å, order 0.44; summed over that group's 2 donor atoms, 0.79", "Al–Cl 2.12 Å, order 1.08"], "forming": ["Ru–Cl 4.21 Å, order 0.00", "Al–N 1.94 Å, order 0.66"], "charge_on_the_first_reactants_atoms_e": 0.38}]}], "rates": {"°C": [100, 200, 300, 400], "log10_rate_constant_cm3_per_molecule_and_s": {"ωB97M-V": [-9.6, -9.6, -9.6, -9.5], "PW6B95-D3(BJ)": [-9.6, -9.6, -9.6, -9.5], "PBE0-D3(BJ)": [-9.6, -9.6, -9.6, -9.5], "r²SCAN-D4": [-9.6, -9.6, -9.6, -9.5], "range": [0.0, 0.0, 0.0, 0.0]}, "ωB97M-V_log10_chance_per_collision": [0.0, 0.0, 0.0, 0.0], "ωB97M-V_limited_at_300_°C_by": "the reactants' meeting, so this is only a ceiling, and the need to line up can make the real rate far lower", "ωB97M-V_tunnelling_factor_at_the_highest_saddle": [1.0, 1.0, 1.0, 1.0]}, "doubts": ["Some of these results are doubtful; see the notes after them."], "notes_on_the_results": {"doubts": ["Its highest saddle lies below the free reactants in electronic energy, where transition-state theory overstates the rate. No barrier was sought on the way into the complex before it.", "At 100 °C and 1 bar a complex's free energy in ωB97M-V is 89 kJ/mol under both the free reactants' and the products'. So once collisions have cooled it the pair can be held there, and the products may come far more slowly than this rate, which counts only free reactants."]}, "run_times": ["search over shapes, conformers and spins, with the learned potential OrbMol-v2 (35 atoms): 506 s on 16 vCPUs (AMD EPYC).", "ωB97X-D3(BJ) relaxations and vibrations, and single points in four functionals, in PySCF (35 atoms): 7,007 s on 32 vCPUs (AMD EPYC).", "search over shapes, conformers and spins, with the learned potential OrbMol-v2, 3 runs (4 to 21 atoms): 13 to 116 s each on 4 vCPUs (AMD EPYC).", "ωB97X-D3(BJ) relaxations and vibrations, and single points in four functionals, in PySCF (4 atoms): 68 s on 4 vCPUs (AMD EPYC).", "ωB97X-D3(BJ) relaxations and vibrations, and single points in four functionals, in PySCF (21 atoms): 5,873 s on 16 vCPUs (AMD EPYC).", "ωB97X-D3(BJ) relaxations and vibrations, and single points in four functionals, in PySCF (18 atoms): 1,350 s on 8 vCPUs (AMD EPYC).", "search for a reaction's path, with the learned potential OrbMol-v2, 3 runs (39 atoms): 1,452 to 2,603 s each on 16 vCPUs (AMD EPYC, Intel Xeon).", "ωB97X-D3(BJ) saddle search and vibrations, and single points in four functionals, in PySCF, 3 runs (39 atoms): 24,122 to 46,114 s each on 32 vCPUs (AMD EPYC).", "ωB97X-D3(BJ) relaxation of a complex, its vibrations, and single points in four functionals, in PySCF, 6 runs (39 atoms): 15,653 to 28,949 s each on 32 vCPUs (AMD EPYC, Intel Xeon).", "ωB97X-D3(BJ) single points along a path, in PySCF (39 atoms): 5,483 s on 32 vCPUs (Intel Xeon).", "ωB97X-V relaxations and vibrations, and single points in four functionals, in PySCF (21 atoms): 3,199 s on 32 vCPUs (AMD EPYC)."]}